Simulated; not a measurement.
{"series": "Ordered monolayers: R = octyl; bare Cu₂O(111); 3.23 molecules per nm²", "what_changes": "the head", "about": "These values are gathered from the members' own records, and the series may have further members that aren't given here. A pair of members is compared in the methods that have both. The methods disagree on it if two put it in opposite orders, each by more than any stated margin, and it's otherwise too close to tell if one is within that margin. Signs are counted likewise. A percentage is null where the mean size is within the margin. Agreement between methods doesn't show that they're right.", "quantities": [{"quantity": "the energy of the equation, per molecule, in eV", "methods_and_checks": ["Plane-wave PAW DFT in VASP 6.6.1, at 0 K with no vibrations. rev-vdW-DF2 relaxed the structures, and r²SCAN+rVV10, optB88-vdW and BEEF-vdW are single points on those. These calculations missed our marks against measured monolayers, as their changes of work function are off by 69 to 87%, mostly too negative, and their energies are unchecked. A second, harder search of 55 random layers found a packing over 0.1 eV lower for 3 of them, by up to 0.3 eV (16%). It moved their changes of work function, which depend strongly on the packing, by about 0.14 eV (12%) on average, and by up to 1.6 eV."], "members": [{"member": "R–COOH → RCOO* + H*", "note": "Protons moved as it relaxed. In each cell the molecules have given none to the face, where by the equation they give 1. The values are of the relaxed structure. One of the face's Cu has moved by 1.4 Å under the layer, and the values include that change of the face.", "rev-vdW-DF2": -2.05, "r²SCAN+rVV10": -2.14, "optB88-vdW": -2.36, "BEEF-vdW": -1.8}, {"member": "R–NH₂ → RNH₂*", "note": "One of the face's Cu has moved by 1.5 Å under the layer, and the values include that change of the face.", "rev-vdW-DF2": -2.19, "r²SCAN+rVV10": -2.3, "optB88-vdW": -2.5, "BEEF-vdW": -1.85}, {"member": "R–OH → RO* + H*", "note": "Protons moved as it relaxed. In each cell the molecules have given none to the face, where by the equation they give 1. The values are of the relaxed structure. One of the face's Cu has moved by 1.4 Å under the layer, and the values include that change of the face.", "rev-vdW-DF2": -1.72, "r²SCAN+rVV10": -1.82, "optB88-vdW": -2.04, "BEEF-vdW": -1.41}, {"member": "R–SH → RS* + H*", "note": "One of the face's Cu has moved by 1.5 Å under the layer, and the values include that change of the face.", "rev-vdW-DF2": -2.24, "r²SCAN+rVV10": -2.43, "optB88-vdW": -2.52, "BEEF-vdW": -1.98}, {"member": "R–SO₃H → RSO₃* + H*", "note": "One of the face's Cu has moved by 1.5 Å under the layer, and the values include that change of the face.", "rev-vdW-DF2": -2.61, "r²SCAN+rVV10": -2.81, "optB88-vdW": -3.01, "BEEF-vdW": -2.39}], "agreement": {"margin": 0.1, "all methods": {"on_each_member's_sign": {"agree": 5, "disagree": 0}, "on_each_pair's_order": {"agree": 8, "disagree": 0, "too_close_to_tell": 2}}, "r²SCAN+rVV10 against rev-vdW-DF2": {"on_each_member's_sign": {"agree": 5, "disagree": 0}, "on_each_pair's_order": {"agree": 9, "disagree": 0, "too_close_to_tell": 1}, "mean_difference": -0.138, "mean_absolute_difference_as_percent_of_the_mean_size": 6.4, "mean_absolute_difference_in_changes_between_members_as_percent_of_their_mean_size": 15.7}, "optB88-vdW against rev-vdW-DF2": {"on_each_member's_sign": {"agree": 5, "disagree": 0}, "on_each_pair's_order": {"agree": 9, "disagree": 0, "too_close_to_tell": 1}, "mean_difference": -0.324, "mean_absolute_difference_as_percent_of_the_mean_size": 15.0, "mean_absolute_difference_in_changes_between_members_as_percent_of_their_mean_size": 12.7}, "BEEF-vdW against rev-vdW-DF2": {"on_each_member's_sign": {"agree": 5, "disagree": 0}, "on_each_pair's_order": {"agree": 8, "disagree": 0, "too_close_to_tell": 2}, "mean_difference": 0.276, "mean_absolute_difference_as_percent_of_the_mean_size": 12.8, "mean_absolute_difference_in_changes_between_members_as_percent_of_their_mean_size": 15.2}}}, {"quantity": "the change of work function, in eV", "methods_and_checks": ["Plane-wave PAW DFT in VASP 6.6.1, at 0 K with no vibrations. rev-vdW-DF2 relaxed the structures, and r²SCAN+rVV10, optB88-vdW and BEEF-vdW are single points on those. These calculations missed our marks against measured monolayers, as their changes of work function are off by 69 to 87%, mostly too negative, and their energies are unchecked. A second, harder search of 55 random layers found a packing over 0.1 eV lower for 3 of them, by up to 0.3 eV (16%). It moved their changes of work function, which depend strongly on the packing, by about 0.14 eV (12%) on average, and by up to 1.6 eV."], "members": [{"member": "R–COOH → RCOO* + H*", "note": "Protons moved as it relaxed. In each cell the molecules have given none to the face, where by the equation they give 1. The values are of the relaxed structure. One of the face's Cu has moved by 1.4 Å under the layer, and the values include that change of the face.", "rev-vdW-DF2": -1.3, "r²SCAN+rVV10": -1.34, "optB88-vdW": -1.3, "BEEF-vdW": -1.21}, {"member": "R–NH₂ → RNH₂*", "note": "One of the face's Cu has moved by 1.5 Å under the layer, and the values include that change of the face.", "rev-vdW-DF2": -2.35, "r²SCAN+rVV10": -2.38, "optB88-vdW": -2.36, "BEEF-vdW": -2.3}, {"member": "R–OH → RO* + H*", "note": "Protons moved as it relaxed. In each cell the molecules have given none to the face, where by the equation they give 1. The values are of the relaxed structure. One of the face's Cu has moved by 1.4 Å under the layer, and the values include that change of the face.", "rev-vdW-DF2": -1.78, "r²SCAN+rVV10": -1.82, "optB88-vdW": -1.79, "BEEF-vdW": -1.73}, {"member": "R–SH → RS* + H*", "note": "One of the face's Cu has moved by 1.5 Å under the layer, and the values include that change of the face.", "rev-vdW-DF2": -1.18, "r²SCAN+rVV10": -1.15, "optB88-vdW": -1.18, "BEEF-vdW": -1.06}, {"member": "R–SO₃H → RSO₃* + H*", "note": "One of the face's Cu has moved by 1.5 Å under the layer, and the values include that change of the face.", "rev-vdW-DF2": -0.68, "r²SCAN+rVV10": -0.67, "optB88-vdW": -0.68, "BEEF-vdW": -0.53}], "agreement": {"margin": 0.3, "all methods": {"on_each_member's_sign": {"agree": 5, "disagree": 0}, "on_each_pair's_order": {"agree": 9, "disagree": 0, "too_close_to_tell": 1}}, "r²SCAN+rVV10 against rev-vdW-DF2": {"on_each_member's_sign": {"agree": 5, "disagree": 0}, "on_each_pair's_order": {"agree": 9, "disagree": 0, "too_close_to_tell": 1}, "mean_difference": -0.014, "mean_absolute_difference_as_percent_of_the_mean_size": 2.1, "mean_absolute_difference_in_changes_between_members_as_percent_of_their_mean_size": 4.8}, "optB88-vdW against rev-vdW-DF2": {"on_each_member's_sign": {"agree": 5, "disagree": 0}, "on_each_pair's_order": {"agree": 9, "disagree": 0, "too_close_to_tell": 1}, "mean_difference": -0.004, "mean_absolute_difference_as_percent_of_the_mean_size": 0.3, "mean_absolute_difference_in_changes_between_members_as_percent_of_their_mean_size": 0.8}, "BEEF-vdW against rev-vdW-DF2": {"on_each_member's_sign": {"agree": 5, "disagree": 0}, "on_each_pair's_order": {"agree": 9, "disagree": 0, "too_close_to_tell": 1}, "mean_difference": 0.092, "mean_absolute_difference_as_percent_of_the_mean_size": 6.3, "mean_absolute_difference_in_changes_between_members_as_percent_of_their_mean_size": 6.9}}}]}